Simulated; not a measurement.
{"series": "Adsorption of compounds of Mo on bare α-Al₂O₃(0001), beyond DFT", "what_changes": "the ligands", "about": "These values are gathered from the members' own records, and the series may have further members that aren't given here. A pair of members is compared in the methods that have both. The methods disagree on it if two put it in opposite orders, each by more than any stated margin, and it's otherwise too close to tell if one is within that margin. Signs are counted likewise. A percentage is null where the mean size is within the margin. Agreement between methods doesn't show that they're right.", "quantities": [{"quantity": "adsorption energy, in eV", "methods_and_checks": ["Plane-wave PAW DFT, with one adsorbate in a periodic slab's cell. A learned potential proposed the poses, r²SCAN+rVV10 relaxed the best, and the other functionals took its lowest structure, which they relaxed again on metals and left as it was elsewhere, so another form may be lower in them. Each value is for the lowest structure found in which the adsorbate stays whole, counted from the clean slab and the free adsorbate, and is negative for binding. A member that reacted in every start, or in effect in its lowest structure, is missing. Reactions weren't searched for and no barrier was calculated, so a member with no remark on a lower product may be only metastable too. Members can also differ in their cell, as each one's coverage shows, and unlike surfaces in their slab's thickness and in how fully they're ended. The methods beyond DFT are single points on r²SCAN+rVV10's structures. The RPA takes the whole slab and PBEsol's orbitals, and rSE adds renormalised single excitations. A CCSD(T)-corrected value is RPA+rSE's on the slab, or failing that r²SCAN+rVV10's, plus CCSD(T)'s difference from it on a capped cluster."], "members": [{"member": "MoOCl4", "note": "0.7 per nm²; Mo bonded to the surface's O at 1.79 Å, with 1 Mo–Cl bond much stretched, with 2 Al–O bonds of the slab opened; in r²SCAN+rVV10 its class is unchecked against measurements; its own record has a doubt; in RPA+rSE its class is unchecked against measurements", "RPA+rSE": -2.91, "RPA": -2.34, "r²SCAN+rVV10": -2.82, "rev-vdW-DF2": -2.64, "RPBE-D3": -2.88, "HSE06-D3": -2.86, "ωB97M-V": -2.7}, {"member": "MoF6", "note": "0.7 per nm²; Mo bonded to the surface's O at 1.83 Å, with 1 Mo–F bond much stretched, with 1 Al–O bond of the slab opened; the search also met a lower product of a reaction, at -4.06 eV in r²SCAN+rVV10; in r²SCAN+rVV10 its class is unchecked against measurements; its own record has a doubt; in RPA+rSE its class is unchecked against measurements", "RPA+rSE": -2.02, "RPA": -2.05, "r²SCAN+rVV10": -2.32, "rev-vdW-DF2": -2.02, "RPBE-D3": -1.96, "HSE06-D3": -2.11, "ωB97M-V": -2.19}], "agreement": {"margin": 0.05, "all methods": {"on_each_member's_sign": {"agree": 2, "disagree": 0}, "on_each_pair's_order": {"agree": 1, "disagree": 0}}, "RPA against RPA+rSE": {"on_each_member's_sign": {"agree": 2, "disagree": 0}, "on_each_pair's_order": {"agree": 1, "disagree": 0}, "mean_difference": 0.27, "mean_absolute_difference_as_percent_of_the_mean_size": 12.2, "mean_absolute_difference_in_changes_between_members_as_percent_of_their_mean_size": 67.4}, "r²SCAN+rVV10 against RPA+rSE": {"on_each_member's_sign": {"agree": 2, "disagree": 0}, "on_each_pair's_order": {"agree": 1, "disagree": 0}, "mean_difference": -0.105, "mean_absolute_difference_as_percent_of_the_mean_size": 7.9, "mean_absolute_difference_in_changes_between_members_as_percent_of_their_mean_size": 43.8}, "rev-vdW-DF2 against RPA+rSE": {"on_each_member's_sign": {"agree": 2, "disagree": 0}, "on_each_pair's_order": {"agree": 1, "disagree": 0}, "mean_difference": 0.135, "mean_absolute_difference_as_percent_of_the_mean_size": 5.5, "mean_absolute_difference_in_changes_between_members_as_percent_of_their_mean_size": 30.3}, "RPBE-D3 against RPA+rSE": {"on_each_member's_sign": {"agree": 2, "disagree": 0}, "on_each_pair's_order": {"agree": 1, "disagree": 0}, "mean_difference": 0.045, "mean_absolute_difference_as_percent_of_the_mean_size": 1.8, "mean_absolute_difference_in_changes_between_members_as_percent_of_their_mean_size": 3.4}, "HSE06-D3 against RPA+rSE": {"on_each_member's_sign": {"agree": 2, "disagree": 0}, "on_each_pair's_order": {"agree": 1, "disagree": 0}, "mean_difference": -0.02, "mean_absolute_difference_as_percent_of_the_mean_size": 2.8, "mean_absolute_difference_in_changes_between_members_as_percent_of_their_mean_size": 15.7}, "ωB97M-V against RPA+rSE": {"on_each_member's_sign": {"agree": 2, "disagree": 0}, "on_each_pair's_order": {"agree": 1, "disagree": 0}, "mean_difference": 0.02, "mean_absolute_difference_as_percent_of_the_mean_size": 7.7, "mean_absolute_difference_in_changes_between_members_as_percent_of_their_mean_size": 42.7}}}]}